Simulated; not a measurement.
{"material": "F-43m ZnTe(110) on P4/nmm Ba₂OTe(001)", "family": "junctions of semiconductors and insulators", "design": {"substrate": "Ba2OTe", "film": "ZnTe", "fit": 1}, "method": "One abrupt interface between two stoichiometric slabs in vacuum, at 0 K, with the film strained to the substrate. Indices are on the axes of each space group's standard setting. Each crystal was relaxed beforehand in r²SCAN+rVV10 in VASP. The learned potential PET-MAD ranked its faces and endings, and with D3 chose the arrangement, and but for magnetic metals and some other magnets set the film's thinning and inner displacements and each slab's far face, which DFT holds as they are. r²SCAN+rVV10 in our DFT code (PAW, 480 eV, dipole correction) relaxed up to 6 Å on each side of the interface, and the same atoms of each slab alone, for up to three pairs of endings. The values are those of the pair with the highest work of separation less the cost of its two cuts, which is the potential's less what the bare slabs gain in DFT. Band edges are those of the unstrained bulk crystals in HSE06, plus any spin–orbit shift from r²SCAN in VASP, lined up by the atoms' potentials in each slab's middle, and followed to the interface along any field there.", "check_against_measurements": {"summary": "The valence offsets were compared with published measurements on 103 pairs, whatever face was measured, and the conduction offsets on 40, many of them derived from measured gaps. They were 0.91 and 0.93 eV off (root mean square). Half of the valence offsets were within 0.38 eV, but 19 missed by over 1 eV, and the worst by 3.9 eV. Sorted afterwards, those with a face that is said to be made neutral by a partly filled plane, or with a warning of a field, did no better than predicting no change, and those with a gap of over 6 eV were about 1.2 eV off. The work and the dipole are unchecked. About a fifth of the library was added after this comparison: most of its magnets, ordered alloys and semimetals, every crystal of over 24 atoms, and those with Pr, Nd or a noble gas.", "properties": {"valence offset": {"bar": "missed, with a mean error in a change of 0.92 eV, against a bar of 0.35 and 1.76 for predicting no change", "least_change_taken_as_resolved": "0.95 eV"}, "conduction offset": {"bar": "missed, with a mean error in a change of 0.70 eV, against a bar of 0.35 and 1.42 for predicting no change", "least_change_taken_as_resolved": "0.95 eV"}}}, "known_limit": "Our DFT code often warns that a k-mesh, which is shifted off Γ, lacks the crystal's symmetry. For 107 bulk crystals with that warning, the HSE06 gaps were within 0.1 eV of VASP's. Its effect on the slabs is untested.", "warnings": ["Nothing tests how far the two crystals would react in time, or whether this interface could be grown. Other faces, endings or oxygen contents can give very different values."], "substrate": {"formula": "Ba2OTe", "space_group": "P4/nmm", "lattice_lengths_A": [5.042, 5.042, 9.982], "face": "(001)", "cells_in_the_ending": 1, "outer_planes_before_relaxing": "Ba, Te at 0.4 Å, O at 2.4 Å", "on_the_relaxed_bare_face": "each element's outermost atom lies at a depth of 0.0 Å for Ba, 0.3 Å for Te and 2.4 Å for O", "hse06_gap_eV": 2.42, "r2scan_rvv10_gap_without_spin_orbit_coupling_eV": 2.1, "spin_orbit_coupling_included": true, "bare_ionisation_energy_eV": 4.44, "bare_electron_affinity_eV": 2.03}, "film": {"formula": "ZnTe", "space_group": "F-43m", "lattice_lengths_A": [6.085, 6.085, 6.085], "face": "(110)", "cells_in_the_ending": 1, "outer_planes_before_relaxing": "ZnTe, ZnTe at 2.2 Å", "on_the_relaxed_bare_face": "each element's outermost atom lies at a depth of 0.0 Å for Te and 0.8 Å for Zn", "note": "The lattice lengths are the unstrained crystal's, and the bare levels the strained film's.", "hse06_gap_eV": 2.03, "r2scan_rvv10_gap_without_spin_orbit_coupling_eV": 1.83, "spin_orbit_coupling_included": true, "bare_ionisation_energy_eV": 5.35, "bare_electron_affinity_eV": 3.32}, "fit": "6 cells of ZnTe(110) on 6 of Ba₂OTe(001), with [1-1-1] along [100], in 152.5 Å² and 204 atoms; the film is strained by +1.5% and −4.3% in the plane and +0.9% along its normal", "values": {"valence_offset_eV": -0.03, "conduction_offset_eV": -0.41, "work_of_separation_J_per_m2": 0.26, "shortest_distance_across_A": 2.64, "interface_dipole_eV": 0.88, "alignment": "between types I and II, as the two valence edges are nearly level"}, "standard_errors": {}, "definitions": {"valence_offset_eV": "The film's valence edge less the substrate's.", "conduction_offset_eV": "The film's conduction edge less the substrate's.", "work_of_separation_J_per_m2": "The energy to part the interface into two relaxed slabs, with the film still strained.", "shortest_distance_across_A": "The shortest distance between an atom of the substrate and one of the film.", "interface_dipole_eV": "How far joining raises the film's levels against the substrate's, from where a common vacuum level puts them."}, "search": ["the learned potential PET-MAD, with D3's dispersion, relaxed 32 placings, and has a work of separation of 0.28 J/m² for this one", "Ba₂OTe ends, before relaxing and in one cell of its face, in Ba, Te at 0.4 Å, O at 2.4 Å", "ZnTe ends, before relaxing and in one cell of its face, in ZnTe, ZnTe at 2.2 Å"], "other_endings": [], "bonding": "shortest distance across 2.64 Å (Zn–Te, the film's atom first); contacts within 1.17 times their covalent radii and 0.7 Å of both atoms' shortest: Zn–Te 0.7 per nm² at 2.64 Å, Te–Ba 3.3 per nm² at 3.60–3.95 Å", "structure": {"cell_A": [[10.083, 0.0, 0.0], [0.0, 15.125, 0.0], [0.0, 0.0, 51.2]], "symbols": "Ba Te O Ba Ba O Te Ba Ba Te O Ba Ba O Te Ba Ba Te O Ba Ba O Te Ba Ba Te O Ba Ba O Te Ba Ba Te O Ba Ba O Te Ba Ba Te O Ba Ba O Te Ba Ba Te O Ba Ba O Te Ba Ba Te O Ba Ba O Te Ba Ba Te O Ba Ba O Te Ba Ba Te O Ba Ba O Te Ba Ba Te O Ba Ba O Te Ba Ba Te O Ba Ba O Te Ba Zn Te Zn Te Zn Te Zn Te Zn Te Zn Te Zn Te Zn Te Zn Te Zn Te Zn Te Zn Te Zn Te Zn Te Zn Te Zn Te Zn Te Zn Te Zn Te Zn Te Zn Te Zn Te Zn Te Zn Te Zn Te Zn Te Zn Te Zn Te Zn Te Zn Te Zn Te Zn Te Zn Te Zn Te Zn Te Zn Te Zn Te Zn Te Zn Te Zn Te Zn Te Zn Te Zn Te Zn Te Zn Te Zn Te Zn Te Zn Te Zn Te Zn Te Zn Te Zn Te Zn Te Zn Te", "substrate_atoms": 96, "positions_from_the_learned_potential_A": [[0.0, 2.52, 6.83], [2.52, 0.0, 7.15], [0.0, 2.53, 9.21], [10.08, 15.13, 10.12], [2.51, 2.52, 10.11], [2.52, 0.0, 11.0], [0.0, 2.52, 13.08], [2.52, 0.0, 13.43], [0.0, 2.52, 16.75], [2.52, 0.0, 17.1], [0.0, 2.52, 19.19], [10.07, 0.04, 20.09], [2.51, 2.52, 20.12], [2.47, 15.09, 21.04], [10.08, 2.57, 22.88], [2.56, 0.03, 23.46], [0.0, 7.57, 6.83], [2.52, 5.04, 7.15], [0.0, 7.57, 9.21], [10.08, 5.04, 10.12], [2.51, 7.56, 10.11], [2.52, 5.04, 11.0], [0.0, 7.56, 13.08], [2.52, 5.04, 13.43], [0.0, 7.56, 16.75], [2.52, 5.04, 17.1], [0.0, 7.56, 19.19], [0.01, 5.04, 20.08], [2.52, 7.55, 20.11], [2.53, 5.03, 20.98], [10.06, 7.52, 22.86], [2.52, 5.04, 23.42], [0.0, 12.61, 6.83], [2.52, 10.09, 7.15], [0.0, 12.61, 9.21], [10.08, 10.08, 10.12], [2.51, 12.6, 10.11], [2.52, 10.08, 11.0], [0.0, 12.6, 13.08], [2.52, 10.08, 13.43], [0.0, 12.6, 16.75], [2.52, 10.08, 17.1], [0.0, 12.6, 19.19], [10.08, 10.04, 20.07], [2.56, 12.62, 20.08], [2.46, 10.13, 20.99], [0.03, 12.61, 23.87], [2.5, 10.03, 23.44], [5.05, 2.52, 6.83], [7.56, 0.0, 7.15], [5.05, 2.53, 9.21], [5.04, 15.13, 10.12], [7.56, 2.52, 10.11], [7.56, 0.0, 11.0], [5.04, 2.52, 13.08], [7.56, 0.0, 13.43], [5.04, 2.52, 16.75], [7.56, 0.0, 17.1], [5.04, 2.52, 19.19], [5.05, 0.02, 20.13], [7.56, 2.53, 20.08], [7.6, 15.07, 21.01], [5.07, 2.51, 22.93], [7.55, 0.07, 23.46], [5.05, 7.57, 6.83], [7.56, 5.04, 7.15], [5.05, 7.57, 9.21], [5.04, 5.04, 10.12], [7.56, 7.56, 10.11], [7.56, 5.04, 11.0], [5.04, 7.56, 13.08], [7.56, 5.04, 13.43], [5.04, 7.56, 16.75], [7.56, 5.04, 17.1], [5.04, 7.56, 19.19], [5.02, 5.04, 20.07], [7.55, 7.56, 20.09], [7.54, 5.06, 20.9], [5.0, 7.58, 22.97], [7.56, 5.03, 23.33], [5.05, 12.61, 6.83], [7.56, 10.09, 7.15], [5.05, 12.61, 9.21], [5.04, 10.08, 10.12], [7.56, 12.6, 10.11], [7.56, 10.08, 11.0], [5.04, 12.6, 13.08], [7.56, 10.08, 13.43], [5.04, 12.6, 16.75], [7.56, 10.08, 17.1], [5.04, 12.6, 19.19], [5.02, 10.07, 20.14], [7.51, 12.6, 20.1], [7.6, 10.13, 21.07], [5.03, 12.6, 22.91], [7.53, 10.03, 23.47], [6.14, 11.3, 43.61], [0.36, 8.51, 44.37], [9.77, 9.61, 42.08], [7.18, 9.62, 41.95], [9.76, 5.87, 39.79], [0.44, 8.39, 39.84], [9.76, 9.64, 37.65], [7.17, 9.64, 37.65], [6.4, 10.9, 35.48], [0.45, 8.38, 35.48], [9.76, 9.64, 33.31], [7.17, 9.64, 33.31], [6.38, 10.92, 31.19], [0.43, 8.39, 31.13], [9.83, 9.69, 28.93], [7.21, 9.65, 29.03], [6.16, 11.29, 27.38], [0.34, 8.54, 26.63], [6.14, 3.73, 43.61], [0.36, 0.95, 44.37], [9.77, 2.05, 42.08], [7.18, 2.06, 41.95], [9.76, 13.43, 39.79], [0.44, 0.83, 39.84], [9.76, 2.08, 37.65], [7.17, 2.08, 37.65], [6.4, 3.34, 35.48], [0.45, 0.81, 35.48], [9.76, 2.08, 33.31], [7.17, 2.08, 33.31], [6.41, 3.34, 31.17], [0.45, 0.8, 31.12], [9.8, 1.95, 28.86], [7.2, 2.05, 29.01], [6.14, 3.71, 27.37], [0.37, 0.82, 26.59], [9.5, 13.82, 43.61], [3.72, 11.03, 44.37], [3.05, 12.13, 42.08], [0.45, 12.15, 41.95], [3.04, 8.39, 39.79], [3.8, 10.91, 39.84], [3.04, 12.16, 37.65], [0.45, 12.16, 37.65], [9.76, 13.43, 35.48], [3.81, 10.9, 35.48], [3.04, 12.16, 33.31], [0.45, 12.16, 33.31], [9.79, 13.39, 31.09], [3.79, 10.92, 31.12], [2.96, 12.16, 28.94], [0.39, 12.22, 28.81], [9.76, 13.35, 26.43], [3.73, 11.02, 26.67], [9.5, 6.25, 43.61], [3.72, 3.47, 44.37], [3.05, 4.57, 42.08], [0.45, 4.58, 41.95], [3.04, 0.83, 39.79], [3.8, 3.35, 39.84], [3.04, 4.6, 37.65], [0.45, 4.6, 37.65], [9.76, 5.86, 35.48], [3.81, 3.34, 35.48], [3.04, 4.6, 33.31], [0.45, 4.6, 33.31], [9.76, 5.87, 31.17], [3.81, 3.33, 31.14], [3.02, 4.57, 28.96], [0.43, 4.54, 29.01], [9.54, 6.26, 27.39], [3.7, 3.45, 26.69], [2.78, 1.21, 43.61], [7.08, 13.55, 44.37], [6.41, 14.66, 42.08], [3.81, 14.67, 41.95], [6.4, 10.91, 39.79], [7.16, 13.43, 39.84], [6.4, 14.69, 37.65], [3.81, 14.68, 37.65], [3.04, 0.82, 35.48], [7.17, 13.42, 35.48], [6.4, 14.69, 33.31], [3.81, 14.68, 33.31], [3.04, 0.82, 31.18], [7.19, 13.42, 31.14], [6.46, 14.64, 28.94], [3.85, 14.66, 29.03], [2.74, 1.17, 27.41], [7.11, 13.53, 26.68], [2.78, 8.77, 43.61], [7.08, 5.99, 44.37], [6.41, 7.09, 42.08], [3.81, 7.1, 41.95], [6.4, 3.35, 39.79], [7.16, 5.87, 39.84], [6.4, 7.12, 37.65], [3.81, 7.12, 37.65], [3.04, 8.38, 35.48], [7.17, 5.86, 35.48], [6.4, 7.12, 33.31], [3.81, 7.12, 33.31], [3.02, 8.41, 31.21], [7.17, 5.86, 31.14], [6.37, 7.17, 29.0], [3.79, 7.1, 29.05], [2.77, 8.78, 27.42], [7.08, 6.01, 26.72]], "relaxed_positions_A": [[0.0, 2.52, 6.83], [2.52, 0.0, 7.15], [0.0, 2.53, 9.21], [10.08, 15.13, 10.12], [2.51, 2.52, 10.11], [2.52, 0.0, 11.0], [0.0, 2.52, 13.08], [2.52, 0.0, 13.43], [0.0, 2.52, 16.75], [2.52, 0.0, 17.1], [0.0, 2.52, 19.19], [10.08, 0.04, 20.06], [2.52, 2.52, 20.1], [2.47, 15.08, 21.04], [10.08, 2.56, 22.9], [2.57, 0.04, 23.44], [0.0, 7.57, 6.83], [2.52, 5.04, 7.15], [0.0, 7.57, 9.21], [10.08, 5.04, 10.12], [2.51, 7.56, 10.11], [2.52, 5.04, 11.0], [0.0, 7.56, 13.08], [2.52, 5.04, 13.43], [0.0, 7.56, 16.75], [2.52, 5.04, 17.1], [0.0, 7.56, 19.19], [0.01, 5.04, 20.06], [2.52, 7.55, 20.09], [2.53, 5.03, 20.98], [10.06, 7.52, 22.9], [2.5, 5.04, 23.39], [0.0, 12.61, 6.83], [2.52, 10.09, 7.15], [0.0, 12.61, 9.21], [10.08, 10.08, 10.12], [2.51, 12.6, 10.11], [2.52, 10.08, 11.0], [0.0, 12.6, 13.08], [2.52, 10.08, 13.43], [0.0, 12.6, 16.75], [2.52, 10.08, 17.1], [0.0, 12.6, 19.19], [10.08, 10.04, 20.04], [2.56, 12.61, 20.05], [2.45, 10.14, 21.0], [0.04, 12.6, 23.94], [2.51, 10.02, 23.41], [5.05, 2.52, 6.83], [7.56, 0.0, 7.15], [5.05, 2.53, 9.21], [5.04, 15.13, 10.12], [7.56, 2.52, 10.11], [7.56, 0.0, 11.0], [5.04, 2.52, 13.08], [7.56, 0.0, 13.43], [5.04, 2.52, 16.75], [7.56, 0.0, 17.1], [5.04, 2.52, 19.19], [5.05, 0.02, 20.12], [7.56, 2.53, 20.07], [7.61, 15.06, 21.01], [5.08, 2.51, 22.97], [7.55, 0.06, 23.42], [5.05, 7.57, 6.83], [7.56, 5.04, 7.15], [5.05, 7.57, 9.21], [5.04, 5.04, 10.12], [7.56, 7.56, 10.11], [7.56, 5.04, 11.0], [5.04, 7.56, 13.08], [7.56, 5.04, 13.43], [5.04, 7.56, 16.75], [7.56, 5.04, 17.1], [5.04, 7.56, 19.19], [5.03, 5.04, 20.06], [7.56, 7.56, 20.08], [7.54, 5.05, 20.92], [5.0, 7.57, 23.01], [7.57, 5.02, 23.31], [5.05, 12.61, 6.83], [7.56, 10.09, 7.15], [5.05, 12.61, 9.21], [5.04, 10.08, 10.12], [7.56, 12.6, 10.11], [7.56, 10.08, 11.0], [5.04, 12.6, 13.08], [7.56, 10.08, 13.43], [5.04, 12.6, 16.75], [7.56, 10.08, 17.1], [5.04, 12.6, 19.19], [5.03, 10.07, 20.13], [7.52, 12.6, 20.06], [7.61, 10.13, 21.06], [5.04, 12.6, 22.93], [7.52, 10.03, 23.45], [6.14, 11.3, 43.64], [0.35, 8.51, 44.4], [9.77, 9.61, 42.11], [7.17, 9.62, 41.98], [9.75, 5.87, 39.82], [0.43, 8.39, 39.87], [9.76, 9.64, 37.68], [7.17, 9.64, 37.68], [6.39, 10.9, 35.51], [0.44, 8.38, 35.51], [9.76, 9.64, 33.34], [7.17, 9.64, 33.34], [6.38, 10.92, 31.2], [0.43, 8.4, 31.15], [9.86, 9.69, 28.92], [7.22, 9.65, 29.05], [6.16, 11.3, 27.4], [0.37, 8.53, 26.64], [6.14, 3.73, 43.64], [0.35, 0.95, 44.4], [9.77, 2.05, 42.11], [7.17, 2.06, 41.98], [9.75, 13.43, 39.82], [0.43, 0.83, 39.87], [9.76, 2.08, 37.68], [7.17, 2.07, 37.68], [6.39, 3.34, 35.51], [0.44, 0.81, 35.51], [9.76, 2.08, 33.34], [7.17, 2.07, 33.34], [6.4, 3.34, 31.18], [0.44, 0.81, 31.15], [9.8, 1.95, 28.88], [7.19, 2.06, 29.03], [6.15, 3.71, 27.38], [0.36, 0.85, 26.61], [9.5, 13.82, 43.64], [3.71, 11.03, 44.4], [3.04, 12.13, 42.11], [0.45, 12.14, 41.98], [3.03, 8.39, 39.82], [3.79, 10.91, 39.87], [3.03, 12.16, 37.68], [0.44, 12.16, 37.68], [9.76, 13.42, 35.51], [3.81, 10.9, 35.51], [3.03, 12.16, 33.34], [0.44, 12.16, 33.34], [9.79, 13.39, 31.1], [3.79, 10.93, 31.14], [2.95, 12.15, 28.94], [0.38, 12.23, 28.83], [9.74, 13.38, 26.44], [3.74, 11.02, 26.69], [9.5, 6.25, 43.64], [3.71, 3.47, 44.4], [3.04, 4.57, 42.11], [0.45, 4.58, 41.98], [3.03, 0.83, 39.82], [3.79, 3.35, 39.87], [3.03, 4.6, 37.68], [0.44, 4.6, 37.68], [9.76, 5.86, 35.51], [3.81, 3.34, 35.51], [3.03, 4.6, 33.34], [0.44, 4.6, 33.34], [9.76, 5.87, 31.18], [3.8, 3.34, 31.16], [3.02, 4.56, 28.95], [0.43, 4.54, 29.03], [9.55, 6.25, 27.38], [3.7, 3.45, 26.69], [2.77, 1.21, 43.64], [7.07, 13.55, 44.4], [6.41, 14.65, 42.11], [3.81, 14.67, 41.98], [6.39, 10.91, 39.82], [7.16, 13.43, 39.87], [6.39, 14.68, 37.68], [3.81, 14.68, 37.68], [3.03, 0.82, 35.51], [7.17, 13.42, 35.51], [6.39, 14.68, 33.34], [3.81, 14.68, 33.34], [3.03, 0.82, 31.19], [7.18, 13.43, 31.17], [6.46, 14.64, 28.95], [3.84, 14.66, 29.05], [2.74, 1.18, 27.42], [7.09, 13.55, 26.7], [2.77, 8.77, 43.64], [7.07, 5.99, 44.4], [6.41, 7.09, 42.11], [3.81, 7.1, 41.98], [6.39, 3.35, 39.82], [7.16, 5.87, 39.87], [6.39, 7.12, 37.68], [3.81, 7.12, 37.68], [3.03, 8.38, 35.51], [7.17, 5.86, 35.51], [6.39, 7.12, 33.34], [3.81, 7.12, 33.34], [3.02, 8.41, 31.22], [7.16, 5.87, 31.17], [6.39, 7.16, 29.0], [3.79, 7.1, 29.07], [2.78, 8.78, 27.44], [7.08, 6.02, 26.73]], "largest_force_eV_per_A": 0.065}, "run_times": ["structure search with the learned potential PET-MAD and D3 (204 atoms): 296 s on 16 vCPUs (Intel Xeon).", "r²SCAN+rVV10 potentials and edges of a bulk crystal in our DFT code, 2 runs (2 to 8 atoms): 4 to 6 s each on 16 vCPUs (AMD EPYC).", "HSE06 band edges of a bulk crystal in our DFT code, 2 runs (2 to 8 atoms): 8 to 26 s each on 16 vCPUs (AMD EPYC, Intel Xeon).", "r²SCAN+rVV10 relaxation of a slab in our DFT code, 3 runs (96 to 204 atoms): 63 to 1,224 s each on 16 vCPUs (AMD EPYC, Intel Xeon).", "r²SCAN+rVV10 single point of a slab in our DFT code, 3 runs (96 to 204 atoms): 112 to 668 s each on 16 vCPUs (Intel Xeon)."]}